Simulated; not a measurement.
{"material": "P6₃/mmc Zn(10-10) on R-3 ZnPdF₆(01-12)", "family": "metals on semiconductors and insulators", "design": {"substrate": "ZnPdF6", "film": "Zn", "fit": 1}, "method": "One abrupt interface between two stoichiometric slabs in vacuum, at 0 K, with the film strained to the substrate. Indices are on the axes of each space group's standard setting. Each crystal was relaxed beforehand in r²SCAN+rVV10 in VASP. The learned potential PET-MAD ranked its faces and endings, and with D3 chose the arrangement, and but for magnetic metals and some other magnets set the film's thinning and inner displacements and each slab's far face, which DFT holds as they are. r²SCAN+rVV10 in our DFT code (PAW, 480 eV, dipole correction) relaxed up to 6 Å on each side of the interface, and the same atoms of each slab alone, for up to three pairs of endings. The values are those of the pair with the highest work of separation less the cost of its two cuts, which is the potential's less what the bare slabs gain in DFT. Band edges are those of the unstrained bulk crystals in HSE06, plus any spin–orbit shift from r²SCAN in VASP, lined up by the atoms' potentials in each slab's middle, and followed to the interface along any field there.", "check_against_measurements": {"summary": "The barriers were compared with published measurements on 249 pairs, whatever face was measured and with a pair's two barriers related by its measured gap, and were 0.45 eV off for electrons and 0.53 for holes (root mean square), with the largest misses on wide gaps. Their differences between two substrates under one metal beat predicting none, though for electrons only narrowly without the gaps of over 5 eV, but those between two metals on one substrate didn't: they were 0.44 eV off against 0.38, though 70% of those measured at 0.2 eV or more had the right sign. The works were compared with those of 62 pairs, mostly from liquid drops on ceramics or glass and then raised by 28% (the median by which the solid metals' calculated surface energies exceed their liquids' measured surface tensions), and were 0.76 J/m² too high on average, most of all on nitrides, SiC and diamond, and their differences were worse than predicting none (1.04 against 0.54 J/m²). The dipole is unchecked. Where two metals' barriers were calculated to differ by 0.65 eV or more, the measured difference was typically a third of that, so a ranking of metals is the calculation's, and may not hold in real contacts. The 25 electron barriers that were calculated at 0.6 eV or less, with 1.5 eV or more for holes, were 0.5 eV too low on average. About a fifth of the library was added after this comparison: most of its magnets, ordered alloys and semimetals, every crystal of over 24 atoms, and those with Pr, Nd or a noble gas. Eleven electron barriers with those metals, seven of them Cr's, were then 0.77 eV off, or 0.43 without Cr on BN, which was 2.2 eV too low. Three more were stopped unfinished.", "properties": {"electron barrier": {"bar": "missed, with an error in a change of substrate of 0.63 eV, against a bar of 0.40 and 1.31 for predicting no change", "least_change_taken_as_resolved": "0.65 eV"}, "hole barrier": {"bar": "missed, with an error in a change of substrate of 0.80 eV, against a bar of 0.40 and 1.71 for predicting no change", "least_change_taken_as_resolved": "0.8 eV"}}, "failed": {"a barrier's change between two metals on one substrate": "an error of 0.44 eV, against a bar of 0.40 and 0.38 for predicting no change", "work of separation": "an error in a change of 1.04 J/m², against a bar of 0.45 and 0.54 for predicting no change"}}, "known_limit": "Against measurements of liquid metals on crystals with a gap, this method's works of separation did worse than predicting no change. They are those of ideal, clean faces, and can be many times the measured ones, above all on diamond, SiC and nitrides. Our DFT code often warns that a k-mesh, which is shifted off Γ, lacks the crystal's symmetry. For 107 bulk crystals with that warning, the HSE06 gaps were within 0.1 eV of VASP's. Its effect on the slabs is untested.", "warnings": ["Nothing tests how far the two crystals would react in time, or whether this interface could be grown. Other faces, endings or oxygen contents can give very different values."], "caution": "Some of these results are doubtful; see the notes after them.", "substrate": {"formula": "ZnPdF6", "space_group": "R-3", "lattice_lengths_A": [4.864, 4.864, 13.649], "face": "(01-12)", "cells_in_the_ending": 1, "outer_planes_before_relaxing": "F, F₂ at 1.2 Å, ZnPd at 1.7 Å, F₂ at 2.3 Å (the cut goes through a plane of F₂, and leaves it partly filled, with F)", "on_the_relaxed_bare_face": "each element's outermost atom lies at a depth of 0.0 Å for F, 1.7 Å for Pd and 1.9 Å for Zn", "hse06_gap_eV": 3.9, "r2scan_rvv10_gap_without_spin_orbit_coupling_eV": 2.19, "spin_orbit_coupling_included": true, "bare_ionisation_energy_eV": 11.02, "bare_electron_affinity_eV": 7.12}, "film": {"formula": "Zn", "space_group": "P6_3/mmc", "lattice_lengths_A": [2.628, 2.628, 4.727], "face": "(10-10)", "cells_in_the_ending": 1, "outer_planes_before_relaxing": "Zn, Zn at 0.8 Å, Zn at 2.3 Å", "note": "The lattice lengths are the unstrained crystal's, and the bare levels the strained film's.", "bare_work_function_eV": 4.32}, "fit": "2 cells of Zn(10-10) on 1 of ZnPdF₆(01-12), with [0001] along [2-1-10], in 26.0 Å² and 72 atoms; the film is strained by +2.9% and +1.7% in the plane and −1.8% along its normal", "values": {"electron_barrier_eV": 0.63, "hole_barrier_eV": 3.27, "work_of_separation_J_per_m2": 2.84, "shortest_distance_across_A": 1.94, "interface_dipole_eV": -3.43}, "standard_errors": {}, "definitions": {"electron_barrier_eV": "The substrate's conduction edge less the Fermi level.", "hole_barrier_eV": "The Fermi level less the substrate's valence edge.", "work_of_separation_J_per_m2": "The energy to part the interface into two relaxed slabs, with the film still strained.", "shortest_distance_across_A": "The shortest distance between an atom of the substrate and one of the film.", "interface_dipole_eV": "How far joining raises the film's levels against the substrate's, from where a common vacuum level puts them."}, "search": ["the learned potential PET-MAD, with D3's dispersion, relaxed 32 placings, and has a work of separation of 3.35 J/m² for this one", "ZnPdF₆ ends, before relaxing and in one cell of its face, in F, F₂ at 1.2 Å, ZnPd at 1.7 Å, F₂ at 2.3 Å (the cut goes through a plane of F₂, and leaves it partly filled, with F)", "Zn ends, before relaxing and in one cell of its face, in Zn, Zn at 0.8 Å, Zn at 2.3 Å"], "other_endings": [], "bonding": "shortest distance across 1.94 Å (Zn–F, the film's atom first); contacts within 1.17 times their covalent radii and 0.7 Å of both atoms' shortest: Zn–F 15.4 per nm² at 1.94–1.97 Å, Zn–Pd 3.8 per nm² at 2.54 Å", "structure": {"cell_A": [[4.864, 0.0, 0.0], [0.0, 5.347, 0.0], [0.0, 0.0, 48.0]], "symbols": "F F F Zn Pd F F F F F F Zn Pd F F F F F F Zn Pd F F F F F F Zn Pd F F F F F F Zn Pd F F F F F F Zn Pd F F F Zn Zn Zn Zn Zn Zn Zn Zn Zn Zn Zn Zn Zn Zn Zn Zn Zn Zn Zn Zn Zn Zn Zn Zn", "substrate_atoms": 48, "positions_from_the_learned_potential_A": [[0.7, 2.52, 6.64], [3.31, 3.33, 7.79], [3.98, 0.67, 7.78], [2.5, 4.96, 8.53], [4.85, 2.31, 8.34], [0.83, 3.96, 8.88], [1.53, 1.28, 8.87], [4.11, 2.07, 10.15], [3.25, 4.76, 10.32], [0.89, 0.15, 11.44], [1.63, 2.87, 11.47], [4.85, 1.85, 12.0], [2.44, 4.52, 12.05], [3.23, 0.83, 12.6], [4.0, 3.56, 12.61], [1.66, 4.28, 13.78], [0.77, 1.62, 13.88], [3.3, 2.34, 15.05], [4.07, 5.07, 15.06], [2.43, 4.05, 15.62], [0.0, 1.38, 15.62], [0.8, 3.04, 16.18], [1.56, 0.42, 16.2], [4.1, 1.15, 17.37], [3.2, 3.83, 17.46], [0.87, 4.55, 18.63], [1.64, 1.94, 18.65], [0.0, 0.92, 19.21], [2.43, 3.59, 19.21], [3.23, 5.25, 19.76], [4.0, 2.63, 19.78], [1.66, 3.36, 20.95], [0.77, 0.7, 21.05], [3.3, 1.42, 22.22], [4.07, 4.15, 22.23], [2.45, 3.11, 22.68], [0.04, 0.45, 22.78], [0.88, 2.1, 23.4], [1.61, 4.76, 23.48], [4.34, 0.13, 24.63], [2.28, 3.15, 25.35], [4.79, 3.56, 26.82], [2.37, 0.46, 26.14], [0.97, 4.63, 25.55], [2.48, 2.16, 27.06], [2.4, 3.89, 28.09], [0.03, 0.69, 27.56], [2.69, 1.19, 28.87], [0.96, 2.76, 41.36], [3.4, 1.43, 40.98], [0.99, 1.42, 39.1], [3.42, 2.76, 38.59], [0.97, 2.76, 36.93], [3.41, 1.43, 36.26], [0.98, 4.1, 34.77], [3.57, 2.85, 34.07], [1.42, 2.69, 32.59], [3.76, 1.79, 31.7], [0.46, 3.73, 30.48], [0.31, 2.44, 28.38], [0.96, 0.09, 41.36], [3.4, 4.1, 40.98], [0.99, 4.1, 39.1], [3.42, 0.09, 38.59], [0.97, 0.09, 36.93], [3.41, 4.1, 36.26], [0.98, 1.43, 34.77], [3.2, 0.16, 33.94], [0.57, 5.26, 32.56], [2.98, 4.51, 31.38], [1.27, 1.2, 30.48], [3.94, 4.86, 28.78]], "relaxed_positions_A": [[0.7, 2.52, 6.64], [3.31, 3.33, 7.79], [3.98, 0.67, 7.78], [2.5, 4.96, 8.53], [4.85, 2.31, 8.34], [0.83, 3.96, 8.88], [1.53, 1.28, 8.87], [4.11, 2.07, 10.15], [3.25, 4.76, 10.32], [0.89, 0.15, 11.44], [1.63, 2.87, 11.47], [4.85, 1.85, 12.0], [2.44, 4.52, 12.05], [3.23, 0.83, 12.6], [4.0, 3.56, 12.61], [1.66, 4.28, 13.78], [0.77, 1.62, 13.88], [3.3, 2.34, 15.05], [4.07, 5.07, 15.06], [2.43, 4.05, 15.62], [0.0, 1.38, 15.62], [0.8, 3.04, 16.18], [1.56, 0.42, 16.2], [4.1, 1.15, 17.37], [3.2, 3.83, 17.46], [0.87, 4.55, 18.63], [1.64, 1.94, 18.65], [0.0, 0.92, 19.21], [2.43, 3.59, 19.21], [3.23, 5.25, 19.76], [4.0, 2.63, 19.78], [1.66, 3.36, 20.95], [0.77, 0.7, 21.05], [3.3, 1.42, 22.22], [4.07, 4.15, 22.23], [2.49, 3.08, 22.7], [0.1, 0.43, 22.82], [0.94, 2.09, 23.46], [1.74, 4.69, 23.58], [4.43, 0.09, 24.66], [2.39, 3.11, 25.51], [4.93, 3.69, 26.92], [2.51, 0.43, 26.27], [1.13, 4.65, 25.54], [2.63, 2.14, 27.2], [2.6, 3.85, 28.25], [0.11, 0.84, 27.36], [2.85, 1.12, 28.99], [0.75, 2.68, 41.46], [3.19, 1.34, 41.07], [0.79, 1.34, 39.2], [3.21, 2.68, 38.68], [0.76, 2.68, 37.02], [3.2, 1.34, 36.36], [0.77, 4.02, 34.87], [3.24, 2.76, 34.19], [1.16, 2.54, 32.63], [3.59, 1.71, 31.86], [0.37, 3.69, 30.53], [0.41, 2.45, 28.41], [0.75, 0.0, 41.46], [3.19, 4.02, 41.07], [0.79, 4.01, 39.2], [3.21, 0.01, 38.68], [0.76, 0.0, 37.02], [3.2, 4.02, 36.36], [0.77, 1.34, 34.87], [3.14, 0.06, 34.1], [0.53, 5.22, 32.63], [2.9, 4.37, 31.61], [1.14, 0.99, 30.39], [4.22, 4.92, 28.63]], "largest_force_eV_per_A": 0.053}, "notes_on_the_results": {"warnings": ["ZnPdF₆'s bare levels, and so the dipole, are those of its partly filled plane, and may be far from a real surface's. So may the line-up, where the crystals hardly bond.", "The joined cell has rearranged, moving an atom of F in ZnPdF₆ by 2.0 Å and an atom of Zn in Zn by 2.4 Å, and another search could end elsewhere.", "The crystals have begun to react or mix, and the values include that. These atoms have lost at least half of their shortest bonds to their own crystal, and are bonded to the other: 1 F of ZnPdF₆ (from Pd to Zn), 2 F of ZnPdF₆ (from Zn to Zn) and 1 Zn of Zn (from Zn to F)."]}, "run_times": ["structure search with the learned potential PET-MAD and D3 (72 atoms): 397 s on 16 vCPUs (AMD EPYC).", "r²SCAN+rVV10 potentials and edges of a bulk crystal in our DFT code (8 atoms): 8 s on 16 vCPUs (AMD EPYC).", "HSE06 band edges of a bulk crystal in our DFT code (8 atoms): 15 s on 16 vCPUs (AMD EPYC).", "r²SCAN+rVV10 relaxation of a slab in our DFT code, 3 runs (24 to 72 atoms): 33 to 238 s each on 16 vCPUs (AMD EPYC).", "r²SCAN+rVV10 single point of a slab in our DFT code, 3 runs (24 to 72 atoms): 30 to 165 s each on 16 vCPUs (AMD EPYC)."]}